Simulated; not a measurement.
{"reaction": "HfF4 + BH3 → HfHF3 + BH2F", "what": "Exchange of ligands in the gas: F on Hf changes places with H on the B of BH3.", "about": "One reaction of two uncharged molecules in the gas. The first is a precursor for atomic layer or chemical vapour deposition, a fragment of one or the product of its earlier exchanges, and the other a co-reactant, etchant, by-product or radical that it may meet. Such reactions run where doses overlap, and are only analogues of those on a surface. The reaction was listed by rule, so the same pair may react faster in another way, and its molecules may never have been made. Each is taken as a monomer, though some, such as BH3 and many of Al's, dimerise. Formulas show which atoms are joined, and no multiple bonds.", "method": {"program": "PySCF 2.15.1, in Gaussian basis sets with density fitting. Elements beyond Kr have scalar-relativistic core potentials, and lighter ones no relativity.", "search": "The learned potential OrbMol-v2 searched each molecule's shapes, conformers and spins. It sought the path from random guesses with the bonds half made, and by drawing the free molecules together, and followed each saddle down on both sides. Isomers of one complex are taken to interconvert freely.", "structures": "The lowest few forms of each molecule and the lowest path's saddles were relaxed in ωB97X-D3(BJ), in def2-TZVP with def2-SVP on C and H. So were that path's intermediates, and the reactants' complex and the deepest one where the potential binds them by over 34 kJ/mol, in one whole spin. That functional also gave the harmonic vibrations (by finite differences), the dipoles, the Mayer bond orders and the Hirshfeld charges, whose free atoms are spherical, spin-restricted Hartree–Fock ones.", "energies": "Single points on those structures in def2-TZVPD, with no counterpoise correction. ωB97M-V is the main method, and each molecule has the spin that is lowest in it. Open shells are unrestricted, and so is a singlet saddle, pair's complex or molecule with a partly filled d shell, where ωB97X-D3(BJ) finds that lower. Those states were tested for stability only in that functional, from which the others start. The d⁰ molecules of Cr, Ru and Os were tested too, unless a doubt says otherwise, but are taken as open shells only where all four functionals prefer that by 8 kJ/mol or more, since exact exchange favours it. Other singlet molecules are restricted and untested. r²SCAN has no exact exchange, and usually puts barriers too low. Spin–orbit coupling is left out, but for the levels of free O, OH and halogen atoms, which are from separate first-order PBE0 runs in our DFT code.", "CCSD(T)": "On restricted Hartree–Fock orbitals with a frozen core, in def2-TZVPP, plus MP2's change on going to def2-QZVPP. It isn't extrapolated to a complete basis. Transition metals' outer s and p shells, and the d shells of Ga to Br and In to I, are correlated in these valence bases with no counterpoise correction, which overbinds their saddles and complexes (by up to 26 kJ/mol, or 39%, in a few tests in MP2).", "thermal_terms": "Ideal gases at 1 bar, of rigid rotors with unscaled harmonic vibrations, each in one conformer. The entropy of modes under about 100 cm⁻¹ is damped by Grimme's formula. All the methods share these terms.", "rates": "Transition-state theory from the free reactants over each saddle, with Eckart's tunnelling. That is in series with their meeting, as hard spheres 5 Å across, and with the products' parting, by detailed balance with such a meeting (or for a single product, with its falling apart at kT/h). They're forward rates, in the limit of high pressure, with any complex in a steady state. An error of 10 kJ/mol changes one eightfold at 300 °C. The shared entropies' error can be tenfold too, and isn't in the spread."}, "known_errors": ["Against measurements on small molecules, ωB97M-V missed three of our five marks. Its reaction enthalpies are off by 7 kJ/mol on average (8%) in 27 cases with no transition metal, which passed, and by 20 (24%) in 14 with one, which missed. Its 16 rates of abstraction are off threefold on average, which passed. Its 12 other rates are off twentyfold, and their changes between like cases by 106%, which missed. The worst are its only two of transition metals: Ti(NMe2)4 with NH3 is ten million times too slow, for no known reason, and Fe(CO)4 with H2, which changes spin, 20,000 times too fast. Its 20 activation energies are off by 7 kJ/mol (42%), which missed. In that order CCSD(T), which lacks that Ti case, is off by 6%, 16%, elevenfold, eightfold and 21%. Four more cases have no calculated rate. Nearly all the rates are of silanes and germanes, and none is of Mo, W, Ru, Rh or Ir, nor of an exchange between centres, a silylation, an addition to an oxo or a transfer of O.", "In 47 random cases with a rate, most of them small, a separate search from other random starts gave one over ten times higher in 1 (2%), by 300,000 times, and over ten times lower in 2.", "DFT refines only the potential's lowest saddle for a stage, unless that fails. "], "molecules": {"HfF4": {"spin": "singlet", "reacting_bonds": ["Hf–F 1.90 Å, order 0.98"], "charges_e": ["Hf +1.07"], "dipole_D": 0.01, "symmetry_number": 12}, "BH3": {"spin": "singlet", "reacting_bonds": ["B–H 1.20 Å, order 0.98"], "charges_e": ["B +0.18"], "dipole_D": 0.0, "symmetry_number": 6}, "HfHF3": {"spin": "singlet", "reacting_bonds": ["Hf–H 1.85 Å, order 0.97"], "charges_e": ["Hf +0.96"], "dipole_D": 0.04, "symmetry_number": 3}, "BH2F": {"spin": "singlet", "reacting_bonds": ["B–F 1.32 Å, order 1.21"], "charges_e": ["B +0.26"], "dipole_D": 0.79, "symmetry_number": 2}}, "reaction_enthalpy_at_298_K_kJ_mol": {"ωB97M-V": 62.4, "PW6B95-D3(BJ)": 60.8, "PBE0-D3(BJ)": 62.4, "r²SCAN-D4": 69.7, "CCSD(T)": 68.5, "range": "8.9 kJ/mol, 14% of their mean size", "signs": "agree"}, "of_which_zero_point_kJ_mol": 1.4, "reaction_entropy_at_298_K_J_mol_K": 24.8, "ωB97M-V_reaction_free_energy_at_1_bar_kJ_mol": {"100 °C": 53.2, "200 °C": 50.9, "300 °C": 48.6, "400 °C": 46.4}, "paths": [{"whole_spin": "singlet", "tries": 64, "path": "The lowest found. A lower one may exist.", "stages": [{"no_barrier": "On the potential the free reactants can fall together into an intermediate with both the old and the new bonds with no barrier. ωB97X-D3(BJ) single points at 19 places on that approach, from +0 to -89 kJ/mol over those molecules in their lowest spins, show none over 4 kJ/mol, though one between two of them wouldn't show, and that functional and basis tend to bind more than ωB97M-V does."}, {"no_barrier": "On the potential the free products can fall together into an intermediate with both the old and the new bonds with no barrier. ωB97X-D3(BJ) single points at 23 places on that approach, from +0 to -155 kJ/mol over those molecules in their lowest spins, show none over 4 kJ/mol, though one between two of them wouldn't show, and that functional and basis tend to bind more than ωB97M-V does."}], "lowest_complexes_found": [{"what": "an intermediate with both the old and the new bonds", "enthalpy_over_the_free_reactants_at_298_K_kJ_mol": {"ωB97M-V": -66.2, "PW6B95-D3(BJ)": -74.6, "PBE0-D3(BJ)": -73.4, "r²SCAN-D4": -75.0, "range": "8.8 kJ/mol, 12% of their mean size", "signs": "agree"}, "entropy_at_298_K_J_mol_K": -132.5, "parting": ["Hf–F 2.15 Å, order 0.42", "B–H 1.25 Å, order 0.74"], "forming": ["Hf–H 2.22 Å, order 0.23", "B–F 1.53 Å, order 0.67"], "other_bonds_between_the_two": ["Hf–B 2.39 Å, order 0.32", "Hf–H 2.22 Å, order 0.23"], "charge_on_the_first_reactants_atoms_e": 0.06}]}], "rates": {"no_saddle": "The methods enter only by the reaction's free energy, so their agreement says nothing of the rate's error.", "°C": [100, 200, 300, 400], "log10_rate_constant_cm3_per_molecule_and_s": {"ωB97M-V": [-16.8, -14.9, -13.7, -12.9], "PW6B95-D3(BJ)": [-16.6, -14.8, -13.6, -12.7], "PBE0-D3(BJ)": [-16.8, -14.9, -13.7, -12.9], "r²SCAN-D4": [-17.8, -15.7, -14.4, -13.4], "CCSD(T)": [-17.7, -15.6, -14.3, -13.3], "range": [1.2, 0.9, 0.8, 0.7]}, "ωB97M-V_log10_chance_per_collision": [-7.6, -5.8, -4.6, -3.8], "ωB97M-V_limited_at_300_°C_by": "the products' parting, so this is only a ceiling, and the need to line up can make the real rate far lower"}, "run_times": ["search over shapes, conformers and spins, with the learned potential OrbMol-v2, 4 runs (4 to 5 atoms): 12 to 17 s each on 4 vCPUs (AMD EPYC).", "ωB97X-D3(BJ) relaxations and vibrations, and single points in four functionals, in PySCF (5 atoms): 80 s on 8 vCPUs (AMD EPYC).", "ωB97X-D3(BJ) relaxations and vibrations, and single points in four functionals, in PySCF, 3 runs (4 to 5 atoms): 14 to 70 s each on 4 vCPUs (AMD EPYC).", "search for a reaction's path, with the learned potential OrbMol-v2 (9 atoms): 131 s on 16 vCPUs (AMD EPYC).", "ωB97X-D3(BJ) single points along a path, in PySCF, 2 runs (9 atoms): 110 to 179 s each on 8 vCPUs (AMD EPYC).", "ωB97X-D3(BJ) relaxation of a complex, its vibrations, and single points in four functionals, in PySCF (9 atoms): 277 s on 8 vCPUs (AMD EPYC).", "CCSD(T) in a triple-zeta basis, and MP2 in that and a quadruple-zeta one, in PySCF, 2 runs (5 atoms): 102 to 209 s each on 8 vCPUs (AMD EPYC).", "CCSD(T) in a triple-zeta basis, and MP2 in that and a quadruple-zeta one, in PySCF, 2 runs (4 atoms): 5 to 11 s each on 4 vCPUs (AMD EPYC)."]}